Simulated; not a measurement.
{"formula": "Y6MnGe2S14", "space_group": "P3", "property": "magnetic ground state among collinear orders", "method": {"name": "r²SCAN", "program": "dft", "known_error": "On insulators without a U in our tests, it told rightly whether a magnet has a net moment or is an antiferromagnet in 124 of 135, missed measured ordered moments by 0.4 μB on average, and gave an order to 9 of 22 that really have none. Its competing phases and elements may have used one too. Put on one zero, their energies agreed within 0.13 meV per atom in nine of ten, but about one magnetic run in fifty ended in another state."}, "notes": ["The moments are spins alone, and a site's is that within a sphere whose radius is about 0.4 of its atom's shortest bond.", "A label such as S3 counts that element's sites, in the structure's order."], "caution": "Some of these results are doubtful; see the notes after them.", "structure": {"cell": {"a": 9.789, "c": 5.872}, "sites": [["Y", "3d", 0.1392, 0.358, 0], ["Y", "3d", 0.3607, 0.2219, 0.4924], ["Mn", "1a", 0, 0, 0.6972], ["Ge", "1b", "1/3", "2/3", 0.5789], ["Ge", "1c", "2/3", "1/3", 0.0695], ["S", "1b", "1/3", "2/3", 0.205], ["S", "1c", "2/3", "1/3", 0.6966], ["S", "3d", 0.0993, 0.251, 0.4477], ["S", "3d", 0.0973, 0.5751, 0.7371], ["S", "3d", 0.2501, 0.1492, 0.93], ["S", "3d", 0.521, 0.0976, 0.229]], "relaxed_in": "r²SCAN", "starting_structure": "a guess, made by putting other elements into another crystal's structure, and relaxing or resizing it with learned potentials"}, "values": {"magnetic_order": "antiferromagnetic", "kind_of_order_is_decided_in_this_method": true, "net_moment_μB_per_formula_unit": 0.0, "site_moments_μB": {"Mn": [4.24, -4.24], "S3": [0.04, -0.04], "S5": [0.03, -0.03]}, "list_of_orders": [{"order": "the ground state's order (spins opposed in all of the Mn–Mn pairs at 5.87 Å and none at 9.79 Å)", "energy_meV_per_magnetic_atom": -2.1}, {"order": "spins opposed in all of the Mn–Mn pairs at 5.87 Å and 2/3 at 9.79 Å", "energy_meV_per_magnetic_atom": -2.0}, {"order": "spins opposed in none of the Mn–Mn pairs at 5.87 Å and 2/3 at 9.79 Å", "energy_meV_per_magnetic_atom": -0.4}, {"order": "parallel spins", "energy_meV_per_magnetic_atom": 0}]}, "ground_state": {"method": "r²SCAN", "program": "dft", "energy_above_hull_meV_per_atom": 0}, "notes_on_the_results": {"notes": ["By their coarse meshes of k-points, the list's energies can be several meV off.", "Spins are opposed in all of the Mn–Mn pairs at 5.87 Å. The spins form alternating (001) layers, 5.9 Å apart.", "This is the lowest state found from four collinear starts. The list's distances and energies, per Mn, are from rougher runs with fewer k-points, on the structure relaxed from parallel spins. With the full k-points, and relaxed only where that promised a gain, this state lies 1.9 meV per Mn below parallel spins. Relaxing this order promised next to no gain, so its structure is the one to which the parallel start relaxed.", "Without a U, the gap in r²SCAN of a compound with moments on an open d shell can be several times too narrow."]}}